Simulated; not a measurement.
{"series": "Adsorption of compounds of Mo on GaN(0001), with NH₂ on three in four of the top Ga atoms and NH₃ on the rest", "what_changes": "the ligands", "about": "These values are gathered from the members' own records, and the series may have further members that aren't given here. A pair of members is compared in the methods that have both. The methods disagree on it if two put it in opposite orders, each by more than any stated margin, and it's otherwise too close to tell if one is within that margin. Signs are counted likewise. A percentage is null where the mean size is within the margin. Agreement between methods doesn't show that they're right.", "quantities": [{"quantity": "adsorption energy, in eV", "methods_and_checks": ["Plane-wave PAW DFT, with one adsorbate in a periodic slab's cell. A learned potential proposed the poses, r²SCAN+rVV10 relaxed the best, and the other functionals took its lowest structure, which they relaxed again on metals and left as it was elsewhere, so another form may be lower in them. Each value is for the lowest structure found in which the adsorbate stays whole, counted from the clean slab and the free adsorbate, and is negative for binding. A member that reacted in every start, or in effect in its lowest structure, is missing. Reactions weren't searched for and no barrier was calculated, so a member with no remark on a lower product may be only metastable too. Members can also differ in their cell, as each one's coverage shows, and unlike surfaces in their slab's thickness and in how fully they're ended."], "members": [{"member": "MoO2Cl2", "note": "1.0 per nm²; Mo bonded to the surface's N at 2.34 Å, hydrogen-bonded; its class is unchecked against measurements", "r²SCAN+rVV10": -0.68, "rev-vdW-DF2": -0.47, "RPBE-D3": -0.54, "HSE06-D3": -0.81, "ωB97M-V": -0.6}, {"member": "MoCl5", "note": "1.0 per nm²; Mo bonded to the surface's N at 1.98 Å, hydrogen-bonded, with 1 N–H bond of the slab opened; its class is unchecked against measurements", "r²SCAN+rVV10": -0.89, "rev-vdW-DF2": -0.66, "RPBE-D3": -0.73, "HSE06-D3": -1.18, "ωB97M-V": -0.89}, {"member": "MoF6", "note": "1.0 per nm²; no bond to the surface; its class is unchecked against measurements; its own record has a doubt", "r²SCAN+rVV10": -0.48, "rev-vdW-DF2": -0.42, "RPBE-D3": -0.51, "HSE06-D3": -0.28}, {"member": "Mo(CO)6", "note": "1.0 per nm²; no bond to the surface; its class is unchecked against measurements", "r²SCAN+rVV10": -0.48, "rev-vdW-DF2": -0.35, "RPBE-D3": -0.42, "HSE06-D3": -0.5, "ωB97M-V": -0.5}], "agreement": {"margin": 0.05, "all methods": {"on_each_member's_sign": {"agree": 4, "disagree": 0}, "on_each_pair's_order": {"agree": 4, "disagree": 1, "too_close_to_tell": 1}}, "rev-vdW-DF2 against r²SCAN+rVV10": {"on_each_member's_sign": {"agree": 4, "disagree": 0}, "on_each_pair's_order": {"agree": 4, "disagree": 0, "too_close_to_tell": 2}, "mean_difference": 0.158, "mean_absolute_difference_as_percent_of_the_mean_size": 24.9, "mean_absolute_difference_in_changes_between_members_as_percent_of_their_mean_size": 41.3}, "RPBE-D3 against r²SCAN+rVV10": {"on_each_member's_sign": {"agree": 4, "disagree": 0}, "on_each_pair's_order": {"agree": 4, "disagree": 0, "too_close_to_tell": 2}, "mean_difference": 0.0825, "mean_absolute_difference_as_percent_of_the_mean_size": 15.4, "mean_absolute_difference_in_changes_between_members_as_percent_of_their_mean_size": 45.5}, "HSE06-D3 against r²SCAN+rVV10": {"on_each_member's_sign": {"agree": 4, "disagree": 0}, "on_each_pair's_order": {"agree": 5, "disagree": 0, "too_close_to_tell": 1}, "mean_difference": -0.06, "mean_absolute_difference_as_percent_of_the_mean_size": 25.3, "mean_absolute_difference_in_changes_between_members_as_percent_of_their_mean_size": 110.5}, "ωB97M-V against r²SCAN+rVV10": {"on_each_member's_sign": {"agree": 3, "disagree": 0}, "on_each_pair's_order": {"agree": 3, "disagree": 0}, "mean_difference": 0.02, "mean_absolute_difference_as_percent_of_the_mean_size": 4.9, "mean_absolute_difference_in_changes_between_members_as_percent_of_their_mean_size": 24.4}}}]}